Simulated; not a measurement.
{"material": "R-3m LaSb₅O₁₂(10-14) on P2/c ScTaO₄(110)", "family": "junctions of semiconductors and insulators", "design": {"substrate": "ScTaO4", "film": "LaSb5O12", "fit": 1}, "method": "One abrupt interface between two stoichiometric slabs in vacuum, at 0 K, with the film strained to the substrate. Indices are on the axes of each space group's standard setting. Each crystal was relaxed beforehand in r²SCAN+rVV10 in VASP. The learned potential PET-MAD ranked its faces and endings, and with D3 chose the arrangement, and but for magnetic metals and some other magnets set the film's thinning and inner displacements and each slab's far face, which DFT holds as they are. r²SCAN+rVV10 in our DFT code (PAW, 480 eV, dipole correction) relaxed up to 6 Å on each side of the interface, and the same atoms of each slab alone, for up to three pairs of endings. The values are those of the pair with the highest work of separation less the cost of its two cuts, which is the potential's less what the bare slabs gain in DFT. That pair's bare film is then compared, by its shape, with a table, made once beforehand, of the substrates that this library's calculations relaxed for the same cut of its face. Here the most like of them lies clearly above the lowest in a cell that tiles this one, of those with no more paired anions. So the film is also started from that lowest slab, strained to fit, and relaxed and run in the same way as the search's. It ends 0.06 J/m² lower, so the work of separation, the film's bare levels and the dipole are that film's. The field that carries the film's band edges to the interface in the joined cell is still fitted with the search's own film. Band edges are those of the unstrained bulk crystals in HSE06, plus any spin–orbit shift, lined up by the atoms' potentials in each slab's middle, and followed to the interface along any field there. The spin–orbit shifts of ScTaO₄ and LaSb₅O₁₂ are from r²SCAN in VASP.", "check_against_measurements": {"summary": "The valence offsets were compared with published measurements on 103 pairs, whatever face was measured, and the conduction offsets on 40, many of them derived from measured gaps. They were 0.91 and 0.93 eV off (root mean square). Half of the valence offsets were within 0.38 eV, but 19 missed by over 1 eV, and the worst by 3.9 eV. Sorted afterwards, those with a face that is said to be made neutral by a partly filled plane, or with a warning of a field, did no better than predicting no change, and those with a gap of over 6 eV were about 1.2 eV off. The work and the dipole are unchecked. About a fifth of the library was added after this comparison: most of its magnets, ordered alloys and semimetals, every crystal of over 24 atoms, and those with Pr, Nd or a noble gas.", "properties": {"valence offset": {"bar": "missed, with a mean error in a change of 0.92 eV, against a bar of 0.35 and 1.76 for predicting no change", "least_change_taken_as_resolved": "0.95 eV"}, "conduction offset": {"bar": "missed, with a mean error in a change of 0.70 eV, against a bar of 0.35 and 1.42 for predicting no change", "least_change_taken_as_resolved": "0.95 eV"}}}, "warnings": ["Nothing tests how far the two crystals would react in time, or whether this interface could be grown. Other faces, endings or oxygen contents can give very different values."], "caution": "Some of these results are doubtful; see the notes after them.", "substrate": {"formula": "ScTaO4", "space_group": "P2/c", "lattice_lengths_A": [4.803, 5.675, 5.108], "face": "(110)", "cells_in_the_ending": 1, "outer_planes_before_relaxing": "ScTaO₂, O₂ at 0.8 Å, O₂ at 2.0 Å, ScTaO₂ at 2.7 Å", "on_the_relaxed_bare_face": "each element's outermost atom lies at a depth of 0.0 Å for O, 0.6 Å for Sc and 0.7 Å for Ta", "hse06_gap_eV": 5.79, "r2scan_rvv10_gap_without_spin_orbit_coupling_eV": 4.66, "spin_orbit_coupling_included": true, "bare_ionisation_energy_eV": 8.08, "bare_electron_affinity_eV": 2.29}, "film": {"formula": "LaSb5O12", "space_group": "R-3m", "lattice_lengths_A": [7.285, 7.285, 16.403], "face": "(10-14)", "cells_in_the_ending": 1, "outer_planes_before_relaxing": "O, Sb at 0.7 Å, SbO₃ at 1.2 Å, LaSbO₄ at 2.5 Å (the cut goes through a plane of O₃, and leaves it partly filled, with O)", "on_the_relaxed_bare_face": "each element's outermost atom lies at a depth of 0.0 Å for O, 0.5 Å for Sb and 2.0 Å for La", "note": "The lattice lengths are the unstrained crystal's, and the bare levels the strained film's.", "hse06_gap_eV": 4.7, "r2scan_rvv10_gap_without_spin_orbit_coupling_eV": 3.91, "spin_orbit_coupling_included": true, "bare_ionisation_energy_eV": 8.47, "bare_electron_affinity_eV": 3.77}, "fit": "1 cell of LaSb₅O₁₂(10-14) on 2 of ScTaO₄(110), with [1-210] along [1-10], in 76.0 Å² and 228 atoms; the film is strained by +2.8% and +1.1% in the plane and −1.3% along its normal", "values": {"valence_offset_eV": 0.68, "conduction_offset_eV": -0.4, "work_of_separation_J_per_m2": 1.04, "shortest_distance_across_A": 1.99, "interface_dipole_eV": 1.08, "alignment": "straddling (type I), with the lower conduction edge in LaSb₅O₁₂ and the higher valence edge in LaSb₅O₁₂"}, "standard_errors": {}, "definitions": {"valence_offset_eV": "The film's valence edge less the substrate's.", "conduction_offset_eV": "The film's conduction edge less the substrate's.", "work_of_separation_J_per_m2": "The energy to part the interface into two relaxed slabs, with the film still strained.", "shortest_distance_across_A": "The shortest distance between an atom of the substrate and one of the film.", "interface_dipole_eV": "How far joining raises the film's levels against the substrate's, from where a common vacuum level puts them."}, "search": ["the learned potential PET-MAD, with D3's dispersion, relaxed 32 placings, and has a work of separation of 1.07 J/m² for this one, against its own bare slabs", "ScTaO₄ ends, before relaxing and in one cell of its face, in ScTaO₂, O₂ at 0.8 Å, O₂ at 2.0 Å, ScTaO₂ at 2.7 Å", "LaSb₅O₁₂ ends, before relaxing and in one cell of its face, in O, Sb at 0.7 Å, SbO₃ at 1.2 Å, LaSbO₄ at 2.5 Å (the cut goes through a plane of O₃, and leaves it partly filled, with O)"], "other_endings": [], "bonding": "shortest distance across 1.99 Å (Sb–O, the film's atom first); contacts within 1.17 times their covalent radii and 0.7 Å of both atoms' shortest: Sb–O 2.6 per nm² at 1.99–2.09 Å, O–Sc 1.3 per nm² at 2.08 Å, O–Ta 3.9 per nm² at 2.12–2.54 Å, Sb–Ta 1.3 per nm² at 2.98 Å", "structure": {"cell_A": [[-0.122, 7.434, 0.0], [-10.217, 0.0, 0.0], [0.0, 0.0, 53.76]], "symbols": "O O Sc Ta O O O O Ta Sc O O O O Sc Ta O O O O Ta Sc O O O O Sc Ta O O O O Ta Sc O O O O Sc Ta O O O O Sc Ta O O O O Sc Ta O O O O Ta Sc O O O O Sc Ta O O O O Ta Sc O O O O Sc Ta O O O O Ta Sc O O O O Sc Ta O O O O Ta Sc O O O O Sc Ta O O O O Sc Ta O O O O Sc Ta O O O O Ta Sc O O O Sb Sb O O O O O La Sb O O O O O O Sb Sb Sb Sb O O O O O O La Sb O O O O O O Sb Sb Sb Sb O O O O O O La Sb O O O O O O Sb Sb Sb Sb O O O O O O La Sb O O O O O O Sb Sb Sb Sb O O O O O O La Sb O O O O O O Sb Sb Sb Sb O O O O O O La Sb O O O O O Sb Sb O", "substrate_atoms": 120, "positions_from_the_learned_potential_A": [[-3.29, 4.35, 6.8], [-3.74, 0.9, 6.74], [-3.51, 6.35, 7.37], [-3.76, 2.64, 7.48], [-5.49, 3.02, 7.9], [-1.76, 6.92, 7.99], [-2.88, 2.36, 9.12], [-4.5, 6.03, 9.13], [-1.08, 6.92, 9.72], [-1.08, 3.19, 9.77], [-0.23, 1.21, 9.97], [-1.99, 5.03, 10.0], [-2.73, 7.32, 10.77], [-4.44, 3.72, 10.82], [-3.61, 1.68, 11.03], [-3.64, 5.41, 11.03], [-0.16, 6.38, 11.56], [-1.89, 2.67, 11.69], [-2.89, 5.33, 12.76], [-4.57, 1.63, 12.86], [-1.09, 2.62, 13.4], [-1.16, 6.33, 13.4], [-0.33, 4.33, 13.6], [-2.02, 0.71, 13.63], [-2.73, 2.98, 14.46], [-4.53, 6.79, 14.49], [-3.71, 4.8, 14.7], [-3.65, 1.08, 14.7], [-0.17, 2.07, 15.23], [-1.98, 5.8, 15.33], [-2.89, 1.0, 16.43], [-4.69, 4.73, 16.53], [-1.22, 5.72, 17.06], [-1.16, 2.0, 17.06], [-0.33, 0.0, 17.27], [-2.14, 3.81, 17.3], [-2.85, 6.08, 18.13], [-4.53, 2.46, 18.16], [-3.71, 0.46, 18.36], [-3.77, 4.18, 18.36], [-0.29, 5.17, 18.9], [-1.98, 1.47, 19.0], [-3.0, 4.11, 20.09], [-4.69, 0.41, 20.18], [-1.28, 5.09, 20.72], [-1.23, 1.4, 20.72], [-0.43, 3.09, 20.96], [-2.23, 6.91, 20.99], [-2.86, 1.78, 21.75], [-4.63, 5.57, 21.83], [-3.83, 3.59, 22.08], [-3.86, 7.3, 22.07], [-0.28, 0.82, 22.56], [-2.04, 4.51, 22.7], [-3.18, 7.35, 23.75], [-4.77, 3.61, 23.86], [-1.22, 4.26, 24.36], [-1.19, 0.59, 24.32], [-1.21, 6.02, 25.03], [-1.92, 2.54, 24.74], [-8.39, 4.35, 6.8], [-8.85, 0.9, 6.74], [-8.62, 6.35, 7.37], [-8.87, 2.64, 7.48], [-0.38, 3.02, 7.9], [-6.87, 6.92, 7.99], [-7.98, 2.36, 9.12], [-9.61, 6.03, 9.13], [-6.19, 6.92, 9.72], [-6.19, 3.19, 9.77], [-5.34, 1.21, 9.97], [-7.1, 5.03, 10.0], [-7.84, 7.32, 10.77], [-9.55, 3.72, 10.82], [-8.72, 1.68, 11.03], [-8.75, 5.41, 11.03], [-5.27, 6.38, 11.56], [-7.0, 2.67, 11.69], [-7.99, 5.33, 12.76], [-9.68, 1.63, 12.86], [-6.2, 2.62, 13.4], [-6.26, 6.33, 13.4], [-5.44, 4.33, 13.6], [-7.13, 0.71, 13.63], [-7.83, 2.98, 14.46], [-9.64, 6.79, 14.49], [-8.82, 4.8, 14.7], [-8.76, 1.08, 14.7], [-5.28, 2.07, 15.23], [-7.09, 5.8, 15.33], [-7.99, 1.0, 16.43], [-9.8, 4.73, 16.53], [-6.32, 5.72, 17.06], [-6.26, 2.0, 17.06], [-5.44, 0.0, 17.27], [-7.25, 3.81, 17.3], [-7.96, 6.08, 18.13], [-9.64, 2.46, 18.16], [-8.82, 0.46, 18.36], [-8.88, 4.18, 18.36], [-5.4, 5.17, 18.9], [-7.09, 1.47, 19.0], [-8.1, 4.11, 20.09], [-9.82, 0.39, 20.16], [-6.34, 5.11, 20.75], [-6.3, 1.4, 20.7], [-5.55, 3.11, 20.94], [-7.36, 6.9, 20.93], [-7.95, 1.74, 21.76], [-9.79, 5.53, 21.84], [-8.87, 3.57, 22.0], [-8.99, 7.24, 21.97], [-5.43, 0.82, 22.56], [-7.2, 4.56, 22.71], [-8.31, 7.17, 23.68], [-9.65, 3.61, 24.02], [-6.36, 4.4, 24.41], [-6.51, 0.53, 24.2], [-5.9, 6.17, 24.74], [-7.29, 2.38, 24.62], [-8.82, 1.03, 47.02], [-8.35, 6.58, 46.69], [-3.77, 0.51, 45.98], [-1.84, 0.52, 46.06], [-9.91, 6.29, 45.6], [-9.41, 1.66, 45.87], [-4.04, 6.45, 44.72], [-3.94, 2.04, 44.73], [-5.6, 4.06, 44.49], [-0.38, 0.45, 44.77], [-6.88, 2.26, 44.71], [-7.1, 6.71, 45.15], [-2.98, 4.25, 43.72], [-1.15, 1.91, 43.59], [-1.29, 6.6, 43.47], [-9.13, 0.55, 43.39], [-7.13, 0.67, 43.63], [-3.0, 2.4, 43.0], [-3.12, 6.1, 42.98], [-9.19, 4.23, 42.63], [-7.18, 4.29, 42.64], [-4.9, 2.88, 42.42], [-4.97, 5.62, 42.45], [-3.17, 0.54, 42.29], [-9.26, 2.76, 41.32], [-9.35, 5.69, 41.3], [-0.53, 0.51, 41.32], [-5.74, 4.25, 41.25], [-2.26, 5.73, 41.23], [-2.15, 2.8, 41.26], [-8.23, 0.53, 40.3], [-6.59, 5.62, 40.11], [-6.53, 2.85, 40.11], [-4.31, 4.26, 39.9], [-2.32, 4.26, 39.9], [-8.45, 6.1, 39.57], [-8.39, 2.39, 39.57], [-4.25, 0.51, 39.25], [-2.26, 0.5, 39.25], [-10.32, 6.58, 39.03], [-0.04, 1.91, 39.05], [-8.56, 4.24, 38.85], [-4.48, 6.48, 37.92], [-4.43, 1.99, 37.92], [-6.01, 4.24, 37.88], [-0.84, 0.53, 37.88], [-7.54, 2.01, 37.84], [-7.59, 6.5, 37.84], [-3.46, 4.25, 36.9], [-1.7, 1.9, 36.72], [-1.77, 6.57, 36.71], [-9.63, 0.55, 36.51], [-7.64, 0.54, 36.51], [-3.56, 2.39, 36.18], [-3.63, 6.1, 36.18], [-9.7, 4.23, 35.86], [-7.71, 4.22, 35.86], [-5.43, 2.87, 35.64], [-5.48, 5.63, 35.65], [-3.67, 0.52, 35.46], [-9.8, 2.76, 34.53], [-9.87, 5.7, 34.52], [-1.12, 0.52, 34.49], [-6.29, 4.24, 34.49], [-2.77, 5.73, 34.44], [-2.7, 2.78, 34.44], [-8.79, 0.53, 33.51], [-7.15, 5.62, 33.33], [-7.09, 2.85, 33.32], [-4.86, 4.26, 33.12], [-2.87, 4.26, 33.11], [-9.01, 6.1, 32.79], [-8.95, 2.39, 32.79], [-4.81, 0.51, 32.46], [-2.82, 0.5, 32.46], [-0.66, 6.58, 32.25], [-0.59, 1.91, 32.26], [-9.12, 4.24, 32.07], [-5.09, 6.5, 31.06], [-4.86, 2.02, 31.2], [-6.57, 4.26, 31.1], [-1.38, 0.54, 31.1], [-8.03, 2.01, 31.07], [-8.16, 6.5, 31.06], [-3.97, 4.27, 30.08], [-2.19, 1.91, 29.92], [-2.3, 6.6, 29.9], [-10.15, 0.73, 29.74], [-8.15, 0.53, 29.73], [-4.04, 2.36, 29.43], [-4.18, 6.12, 29.34], [-10.27, 4.43, 28.56], [-8.29, 4.39, 28.96], [-5.94, 2.8, 29.02], [-5.98, 5.53, 28.66], [-4.2, 0.53, 28.65], [-9.99, 1.11, 25.73], [-10.24, 6.21, 27.88], [-1.39, 0.34, 27.75], [-6.84, 3.96, 27.73], [-3.25, 5.75, 27.61], [-3.15, 2.78, 27.68], [-7.78, 4.5, 25.98], [-7.85, 2.27, 27.32], [-5.39, 3.89, 26.36], [-3.43, 4.2, 26.39], [-8.9, 2.71, 25.75], [-0.15, 3.69, 26.64]], "relaxed_positions_A": [[-3.29, 4.35, 6.8], [-3.74, 0.9, 6.74], [-3.51, 6.35, 7.37], [-3.76, 2.64, 7.48], [-5.49, 3.02, 7.9], [-1.76, 6.92, 7.99], [-2.88, 2.36, 9.12], [-4.5, 6.03, 9.13], [-1.08, 6.92, 9.72], [-1.08, 3.19, 9.77], [-0.23, 1.21, 9.97], [-1.99, 5.03, 10.0], [-2.73, 7.32, 10.77], [-4.44, 3.72, 10.82], [-3.61, 1.68, 11.03], [-3.64, 5.41, 11.03], [-0.16, 6.38, 11.56], [-1.89, 2.67, 11.69], [-2.89, 5.33, 12.76], [-4.57, 1.63, 12.86], [-1.09, 2.62, 13.4], [-1.16, 6.33, 13.4], [-0.33, 4.33, 13.6], [-2.02, 0.71, 13.63], [-2.73, 2.98, 14.46], [-4.53, 6.79, 14.49], [-3.71, 4.8, 14.7], [-3.65, 1.08, 14.7], [-0.17, 2.07, 15.23], [-1.98, 5.8, 15.33], [-2.89, 1.0, 16.43], [-4.69, 4.73, 16.53], [-1.22, 5.72, 17.06], [-1.16, 2.0, 17.06], [-0.33, 0.0, 17.27], [-2.14, 3.81, 17.3], [-2.85, 6.08, 18.13], [-4.53, 2.46, 18.16], [-3.71, 0.46, 18.36], [-3.77, 4.18, 18.36], [-0.29, 5.17, 18.9], [-1.98, 1.47, 19.0], [-3.0, 4.11, 20.1], [-4.69, 0.41, 20.18], [-1.28, 5.09, 20.72], [-1.23, 1.39, 20.72], [-0.43, 3.09, 20.96], [-2.23, 6.9, 21.0], [-2.86, 1.77, 21.75], [-4.63, 5.56, 21.84], [-3.83, 3.58, 22.08], [-3.86, 7.29, 22.07], [-0.27, 0.82, 22.56], [-2.03, 4.5, 22.73], [-3.18, 7.35, 23.75], [-4.78, 3.57, 23.86], [-1.24, 4.26, 24.39], [-1.2, 0.59, 24.31], [-1.22, 6.04, 25.03], [-1.92, 2.52, 24.73], [-8.39, 4.35, 6.8], [-8.85, 0.9, 6.74], [-8.62, 6.35, 7.37], [-8.87, 2.64, 7.48], [-0.38, 3.02, 7.9], [-6.87, 6.92, 7.99], [-7.98, 2.36, 9.12], [-9.61, 6.03, 9.13], [-6.19, 6.92, 9.72], [-6.19, 3.19, 9.77], [-5.34, 1.21, 9.97], [-7.1, 5.03, 10.0], [-7.84, 7.32, 10.77], [-9.55, 3.72, 10.82], [-8.72, 1.68, 11.03], [-8.75, 5.41, 11.03], [-5.27, 6.38, 11.56], [-7.0, 2.67, 11.69], [-7.99, 5.33, 12.76], [-9.68, 1.63, 12.86], [-6.2, 2.62, 13.4], [-6.26, 6.33, 13.4], [-5.44, 4.33, 13.6], [-7.13, 0.71, 13.63], [-7.83, 2.98, 14.46], [-9.64, 6.79, 14.49], [-8.82, 4.8, 14.7], [-8.76, 1.08, 14.7], [-5.28, 2.07, 15.23], [-7.09, 5.8, 15.33], [-7.99, 1.0, 16.43], [-9.8, 4.73, 16.53], [-6.32, 5.72, 17.06], [-6.26, 2.0, 17.06], [-5.44, 0.0, 17.27], [-7.25, 3.81, 17.3], [-7.96, 6.08, 18.13], [-9.64, 2.46, 18.16], [-8.82, 0.46, 18.36], [-8.88, 4.18, 18.36], [-5.4, 5.17, 18.9], [-7.09, 1.47, 19.0], [-8.1, 4.11, 20.1], [-9.82, 0.39, 20.16], [-6.34, 5.1, 20.75], [-6.3, 1.39, 20.71], [-5.54, 3.1, 20.95], [-7.35, 6.89, 20.93], [-7.96, 1.74, 21.75], [-9.78, 5.53, 21.84], [-8.88, 3.56, 22.0], [-8.99, 7.25, 21.97], [-5.44, 0.81, 22.56], [-7.21, 4.54, 22.71], [-8.28, 7.17, 23.67], [-9.67, 3.61, 24.02], [-6.37, 4.38, 24.4], [-6.48, 0.51, 24.23], [-5.89, 6.15, 24.74], [-7.3, 2.38, 24.63], [-8.8, 1.03, 47.0], [-8.34, 6.58, 46.67], [-3.76, 0.51, 45.96], [-1.83, 0.52, 46.04], [-9.9, 6.29, 45.58], [-9.39, 1.66, 45.85], [-4.03, 6.45, 44.7], [-3.92, 2.04, 44.71], [-5.58, 4.06, 44.47], [-0.36, 0.45, 44.75], [-6.86, 2.26, 44.69], [-7.09, 6.71, 45.13], [-2.97, 4.25, 43.7], [-1.14, 1.91, 43.57], [-1.27, 6.6, 43.45], [-9.12, 0.55, 43.37], [-7.12, 0.67, 43.61], [-2.98, 2.4, 42.98], [-3.11, 6.1, 42.96], [-9.17, 4.23, 42.61], [-7.17, 4.29, 42.62], [-4.88, 2.87, 42.4], [-4.96, 5.62, 42.43], [-3.15, 0.54, 42.27], [-9.25, 2.76, 41.3], [-9.33, 5.69, 41.28], [-0.52, 0.51, 41.3], [-5.73, 4.25, 41.23], [-2.25, 5.73, 41.21], [-2.13, 2.8, 41.24], [-8.22, 0.53, 40.28], [-6.57, 5.62, 40.09], [-6.52, 2.85, 40.09], [-4.29, 4.26, 39.88], [-2.3, 4.26, 39.88], [-8.44, 6.1, 39.55], [-8.38, 2.39, 39.55], [-4.24, 0.51, 39.23], [-2.25, 0.5, 39.23], [-10.31, 6.58, 39.01], [-0.02, 1.91, 39.03], [-8.55, 4.24, 38.83], [-4.47, 6.48, 37.9], [-4.41, 1.99, 37.9], [-5.99, 4.24, 37.86], [-0.83, 0.53, 37.86], [-7.52, 2.01, 37.82], [-7.58, 6.5, 37.82], [-3.45, 4.25, 36.88], [-1.68, 1.9, 36.7], [-1.75, 6.57, 36.69], [-9.62, 0.55, 36.49], [-7.63, 0.54, 36.49], [-3.55, 2.38, 36.16], [-3.61, 6.1, 36.16], [-9.69, 4.23, 35.84], [-7.69, 4.22, 35.84], [-5.42, 2.87, 35.62], [-5.47, 5.63, 35.63], [-3.66, 0.52, 35.44], [-9.79, 2.76, 34.51], [-9.86, 5.7, 34.5], [-1.1, 0.52, 34.47], [-6.27, 4.24, 34.47], [-2.75, 5.73, 34.42], [-2.69, 2.78, 34.42], [-8.77, 0.53, 33.49], [-7.13, 5.62, 33.31], [-7.08, 2.85, 33.3], [-4.85, 4.26, 33.1], [-2.86, 4.26, 33.09], [-9.0, 6.1, 32.77], [-8.94, 2.39, 32.77], [-4.79, 0.51, 32.44], [-2.8, 0.5, 32.44], [-0.65, 6.58, 32.23], [-0.58, 1.91, 32.24], [-9.11, 4.24, 32.05], [-5.08, 6.5, 31.05], [-4.85, 2.02, 31.18], [-6.56, 4.25, 31.09], [-1.37, 0.54, 31.08], [-8.03, 2.01, 31.04], [-8.15, 6.51, 31.05], [-3.97, 4.27, 30.06], [-2.2, 1.9, 29.92], [-2.31, 6.6, 29.9], [-10.15, 0.72, 29.72], [-8.15, 0.53, 29.71], [-4.04, 2.36, 29.41], [-4.19, 6.12, 29.33], [-10.27, 4.42, 28.56], [-8.29, 4.41, 28.94], [-5.94, 2.8, 28.99], [-5.98, 5.52, 28.65], [-4.21, 0.53, 28.65], [-9.99, 1.11, 25.74], [-10.26, 6.19, 27.9], [-1.4, 0.33, 27.73], [-6.85, 3.97, 27.72], [-3.26, 5.75, 27.61], [-3.17, 2.78, 27.66], [-7.78, 4.5, 25.98], [-7.88, 2.28, 27.32], [-5.39, 3.88, 26.36], [-3.44, 4.21, 26.39], [-8.91, 2.7, 25.74], [-0.16, 3.7, 26.63]], "largest_force_eV_per_A": 0.057}, "notes_on_the_results": {"warnings": ["LaSb₅O₁₂'s bare levels, and so the dipole, are those of its partly filled plane, and may be far from a real surface's. So may the line-up, where the crystals hardly bond.", "The joined cell has rearranged, moving an atom of O in LaSb₅O₁₂ by 2.6 Å, and another search could end elsewhere.", "Alone, the slab of LaSb₅O₁₂ has rearranged, moving an atom of O by 3.2 Å. Its bare levels are that slab's, and the work is measured against it.", "The joined cell is the search's own, and wasn't started again from the lower bare film, so it may not be the lowest. A lower one would have a higher work, and could have another line-up and dipole.", "The comparison with measurements had each search's own bare slabs and joined cell, so it doesn't test a work that is found this way."]}, "run_times": ["structure search with the learned potential PET-MAD and D3 (228 atoms): 728 s on 16 vCPUs (Intel Xeon).", "r²SCAN+rVV10 potentials and edges of a bulk crystal in our DFT code, 2 runs (12 to 18 atoms): 5 to 7 s each on 16 vCPUs (AMD EPYC).", "HSE06 band edges of a bulk crystal in our DFT code, 2 runs (12 to 18 atoms): 11 to 17 s each on 16 vCPUs (AMD EPYC).", "r²SCAN+rVV10 relaxation of a slab in our DFT code, 3 runs (108 to 228 atoms): 66 to 535 s each on 16 vCPUs (AMD EPYC, Intel Xeon).", "r²SCAN+rVV10 single point of a slab in our DFT code, 3 runs (108 to 228 atoms): 79 to 428 s each on 16 vCPUs (Intel Xeon).", "r²SCAN+rVV10 relaxation of the film that starts from the table's slab in our DFT code (108 atoms): 290 s on 16 vCPUs (Intel Xeon).", "r²SCAN+rVV10 single point of the film that starts from the table's slab in our DFT code (108 atoms): 84 s on 16 vCPUs (Intel Xeon).", "HSE06 band edges of ScTaO₄, at listed points and over the zone, in our DFT code (12 atoms): 17 s on 16 vCPUs (AMD EPYC).", "HSE06 band edges of LaSb₅O₁₂, at listed points and over the zone, in our DFT code (18 atoms): 48 s on 16 vCPUs (Intel Xeon)."]}